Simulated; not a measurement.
{"series": "Mo at the Σ11 (113)[1-10] symmetric tilt boundary of fcc metals", "what_changes": "the host", "about": "These values are gathered from the members' own records, and the series may have further members that aren't given here. A pair of members is compared in the methods that have both. The methods disagree on it if two put it in opposite orders, each by more than any stated margin, and it's otherwise too close to tell if one is within that margin. Signs are counted likewise. A percentage is null where the mean size is within the margin. Agreement between methods doesn't show that they're right.", "quantities": [{"quantity": "segregation energy, in eV: the guest's lowest form at the boundary less its lowest in the bulk, so negative where it's bound", "methods_and_checks": ["r²SCAN relaxations, from a learned potential's search, with the other methods as single points on those structures, scaled to their own lattices. They're at 0 K, with one guest in a small periodic cell. In our tests on 14 cases in metals, twice the area moved the lowest segregation energy by 0.04 eV on average (6% of the mean size, and at most 0.20 eV), and the change in the work of separation by 0.05 eV on average (5% of the mean size, and at most 0.39 eV). Harder searches on other potentials found a form over 0.05 eV lower, in the bulk or at the boundary, in none of 40 random cases, and on the faces in 1 of 40. This sort missed its lab check, of segregation energies in metals. Differences between guests' enthalpies in one metal were off by 0.43 eV, or 139% of their measured size. The median of three of our higher-energy boundaries stood for a polycrystal. Ours is the lowest site's energy at 0 K, while a measurement is made hot, and averages over many sites."], "members": [{"member": "Cu", "r²SCAN": -0.19, "PBEsol": -0.2, "RPBE": -0.12}, {"member": "Rh", "r²SCAN": -0.01, "PBEsol": -0.01, "RPBE": -0.01}, {"member": "Ir", "r²SCAN": -0.04, "PBEsol": -0.05, "RPBE": -0.04}], "agreement": {"margin": 0.05, "all methods": {"on_each_member's_sign": {"agree": 1, "disagree": 0, "too_close_to_tell": 2}, "on_each_pair's_order": {"agree": 2, "disagree": 0, "too_close_to_tell": 1}}, "PBEsol against r²SCAN": {"on_each_member's_sign": {"agree": 1, "disagree": 0, "too_close_to_tell": 2}, "on_each_pair's_order": {"agree": 2, "disagree": 0, "too_close_to_tell": 1}, "mean_difference": -0.00667, "mean_absolute_difference_as_percent_of_the_mean_size": 8.3, "mean_absolute_difference_in_changes_between_members_as_percent_of_their_mean_size": 5.6}, "RPBE against r²SCAN": {"on_each_member's_sign": {"agree": 1, "disagree": 0, "too_close_to_tell": 2}, "on_each_pair's_order": {"agree": 2, "disagree": 0, "too_close_to_tell": 1}, "mean_difference": 0.0233, "mean_absolute_difference_as_percent_of_the_mean_size": 29.2, "mean_absolute_difference_in_changes_between_members_as_percent_of_their_mean_size": 38.9}}}, {"quantity": "change in the ideal work of separation, in eV for each guest, when the boundary is parted into two free faces, with the guest in its lowest form on or just under either face", "methods_and_checks": ["r²SCAN relaxations, from a learned potential's search, with the other methods as single points on those structures, scaled to their own lattices. They're at 0 K, with one guest in a small periodic cell. In our tests on 14 cases in metals, twice the area moved the lowest segregation energy by 0.04 eV on average (6% of the mean size, and at most 0.20 eV), and the change in the work of separation by 0.05 eV on average (5% of the mean size, and at most 0.39 eV). Harder searches on other potentials found a form over 0.05 eV lower, in the bulk or at the boundary, in none of 40 random cases, and on the faces in 1 of 40. This sort passed its lab check, of the sign of a guest's effect on cohesion in metals. Most of those measurements are loose, and the size of the change is unchecked."], "members": [{"member": "Cu", "r²SCAN": -0.02, "PBEsol": -0.01, "RPBE": -0.08}, {"member": "Rh", "r²SCAN": -0.05, "PBEsol": -0.06, "RPBE": -0.06}, {"member": "Ir", "r²SCAN": 0.05, "PBEsol": 0.04, "RPBE": 0.04}], "agreement": {"margin": 0.05, "all methods": {"on_each_member's_sign": {"agree": 0, "disagree": 0, "too_close_to_tell": 3}, "on_each_pair's_order": {"agree": 1, "disagree": 0, "too_close_to_tell": 2}}, "PBEsol against r²SCAN": {"on_each_member's_sign": {"agree": 0, "disagree": 0, "too_close_to_tell": 3}, "on_each_pair's_order": {"agree": 1, "disagree": 0, "too_close_to_tell": 2}, "mean_difference": -0.00333, "mean_absolute_difference_as_percent_of_the_mean_size": null, "mean_absolute_difference_in_changes_between_members_as_percent_of_their_mean_size": 20.0}, "RPBE against r²SCAN": {"on_each_member's_sign": {"agree": 0, "disagree": 0, "too_close_to_tell": 3}, "on_each_pair's_order": {"agree": 2, "disagree": 0, "too_close_to_tell": 1}, "mean_difference": -0.0267, "mean_absolute_difference_as_percent_of_the_mean_size": null, "mean_absolute_difference_in_changes_between_members_as_percent_of_their_mean_size": 50.0}}}]}